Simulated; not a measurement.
{"series": "Adsorption of TiCl4 on β-Ga₂O₃(010), beyond DFT", "what_changes": "how the surface is ended", "about": "These values are gathered from the members' own records, and the series may have further members that aren't given here. A pair of members is compared in the methods that have both. The methods disagree on it if two put it in opposite orders, each by more than any stated margin, and it's otherwise too close to tell if one is within that margin. Signs are counted likewise. A percentage is null where the mean size is within the margin. Agreement between methods doesn't show that they're right.", "quantities": [{"quantity": "adsorption energy, in eV", "methods_and_checks": ["Plane-wave PAW DFT, with one adsorbate in a periodic slab's cell. A learned potential proposed the poses, r²SCAN+rVV10 relaxed the best, and the other functionals took its lowest structure, which they relaxed again on metals and left as it was elsewhere, so another form may be lower in them. Each value is for the lowest structure found in which the adsorbate stays whole, counted from the clean slab and the free adsorbate, and is negative for binding. A member that reacted in every start, or in effect in its lowest structure, is missing. Reactions weren't searched for and no barrier was calculated, so a member with no remark on a lower product may be only metastable too. Members can also differ in their cell, as each one's coverage shows, and unlike surfaces in their slab's thickness and in how fully they're ended. The methods beyond DFT are single points on r²SCAN+rVV10's structures. The RPA takes the whole slab and PBEsol's orbitals, and rSE adds renormalised single excitations. A CCSD(T)-corrected value is RPA+rSE's on the slab, or failing that r²SCAN+rVV10's, plus CCSD(T)'s difference from it on a capped cluster."], "members": [{"member": "bare β-Ga₂O₃(010)", "note": "0.7 per nm²; Ti bonded to the surface's O at 1.93 Å, with 2 Ti–Cl bonds much stretched, with 1 Ga–O bond of the slab opened; counted from a metastable form of the clean slab; in r²SCAN+rVV10 its class is unchecked against measurements; its own record has a doubt; in RPA+rSE its class is unchecked against measurements", "RPA+rSE": -3.5, "RPA": -3.07, "r²SCAN+rVV10": -3.4, "rev-vdW-DF2": -2.91, "RPBE-D3": -2.73, "HSE06-D3": -3.58, "ωB97M-V": -3.47}, {"member": "fluorinated β-Ga₂O₃(010), with 2.9 terminal F and 8.7 bridging F per nm²", "note": "0.7 per nm²; Ti bonded to the surface's F at 2.00 Å; counted from a metastable form of the clean slab; in r²SCAN+rVV10 its class is unchecked against measurements; in RPA+rSE its class is unchecked against measurements", "RPA+rSE": -1.55, "RPA": -1.19, "r²SCAN+rVV10": -1.5, "rev-vdW-DF2": -1.15, "RPBE-D3": -0.86, "HSE06-D3": -1.47, "ωB97M-V": -1.44}, {"member": "hydroxylated β-Ga₂O₃(010), with 5.8 terminal OH and 5.8 bridging OH per nm²", "note": "0.7 per nm²; Ti bonded to the surface's O at 2.08 Å, hydrogen-bonded; counted from a metastable form of the clean slab; in r²SCAN+rVV10 its class is unchecked against measurements; in RPA+rSE its class is unchecked against measurements", "RPA+rSE": -1.99, "RPA": -1.54, "r²SCAN+rVV10": -1.85, "rev-vdW-DF2": -1.52, "RPBE-D3": -1.47, "HSE06-D3": -1.96, "ωB97M-V": -1.87}], "agreement": {"margin": 0.05, "all methods": {"on_each_member's_sign": {"agree": 3, "disagree": 0}, "on_each_pair's_order": {"agree": 3, "disagree": 0}}, "RPA against RPA+rSE": {"on_each_member's_sign": {"agree": 3, "disagree": 0}, "on_each_pair's_order": {"agree": 3, "disagree": 0}, "mean_difference": 0.413, "mean_absolute_difference_as_percent_of_the_mean_size": 17.6, "mean_absolute_difference_in_changes_between_members_as_percent_of_their_mean_size": 4.6}, "r²SCAN+rVV10 against RPA+rSE": {"on_each_member's_sign": {"agree": 3, "disagree": 0}, "on_each_pair's_order": {"agree": 3, "disagree": 0}, "mean_difference": 0.0967, "mean_absolute_difference_as_percent_of_the_mean_size": 4.1, "mean_absolute_difference_in_changes_between_members_as_percent_of_their_mean_size": 4.6}, "rev-vdW-DF2 against RPA+rSE": {"on_each_member's_sign": {"agree": 3, "disagree": 0}, "on_each_pair's_order": {"agree": 3, "disagree": 0}, "mean_difference": 0.487, "mean_absolute_difference_as_percent_of_the_mean_size": 20.7, "mean_absolute_difference_in_changes_between_members_as_percent_of_their_mean_size": 9.7}, "RPBE-D3 against RPA+rSE": {"on_each_member's_sign": {"agree": 3, "disagree": 0}, "on_each_pair's_order": {"agree": 3, "disagree": 0}, "mean_difference": 0.66, "mean_absolute_difference_as_percent_of_the_mean_size": 28.1, "mean_absolute_difference_in_changes_between_members_as_percent_of_their_mean_size": 12.8}, "HSE06-D3 against RPA+rSE": {"on_each_member's_sign": {"agree": 3, "disagree": 0}, "on_each_pair's_order": {"agree": 3, "disagree": 0}, "mean_difference": 0.01, "mean_absolute_difference_as_percent_of_the_mean_size": 2.7, "mean_absolute_difference_in_changes_between_members_as_percent_of_their_mean_size": 8.2}, "ωB97M-V against RPA+rSE": {"on_each_member's_sign": {"agree": 3, "disagree": 0}, "on_each_pair's_order": {"agree": 3, "disagree": 0}, "mean_difference": 0.0867, "mean_absolute_difference_as_percent_of_the_mean_size": 3.7, "mean_absolute_difference_in_changes_between_members_as_percent_of_their_mean_size": 4.6}}}]}